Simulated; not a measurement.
{"series": "Vacancies, alone or with a guest, diffusing along the Σ9 (221)[1-10] symmetric tilt boundary of RuAl (CsCl type)", "what_changes": "the moving element", "about": "These values are gathered from the members' own records, and the series may have further members that aren't given here. A pair of members is compared in the methods that have both. The methods disagree on it if two put it in opposite orders, each by more than any stated margin, and it's otherwise too close to tell if one is within that margin. Signs are counted likewise. A percentage is null where the mean size is within the margin. Agreement between methods doesn't show that they're right.", "quantities": [{"quantity": "migration barrier in the easiest direction, in eV", "methods_and_checks": [{"for": ["the Al vacancy", "Si in place of Ru, with one Ru vacancy", "P in place of Ru, with one Ru vacancy", "S in place of Ru, with one Ru vacancy", "Cl in place of Ru, with one Ru vacancy", "Ti in place of Ru, with one Ru vacancy", "Cu in place of Ru, with one Ru vacancy", "the Ru vacancy"], "about": "r²SCAN forms and saddles in the DFT code, from a learned potential's search, with the other methods as single points on those structures, scaled to their own lattices. They're at 0 K, with one defect in a small periodic cell. Each migration barrier counts from the lowest state in its own cell, so a boundary that binds the mover can have a higher one than the crystal and still carry more. A migration barrier leaves out the cost of forming the defect. Antisites weren't sought beside a guest, while one of the host's own defects stands for any small group that was found with that atom less or more. Too few measurements could be compared to pass or fail our migration barriers in conducting compounds. The mean error of r²SCAN was 1.56 eV for 3 loosely measured activation energies of guests in films of TiN (205% of their size, with all of ours too high). Such measurements disagree widely, and a film may have open gaps between its grains."}, {"for": ["Mn in place of Ru, with one Ru vacancy", "Co in place of Ru, with one Ru vacancy"], "about": "r²SCAN forms and saddles in the DFT code, from a learned potential's search, with the other methods as single points on those structures, scaled to their own lattices. They're at 0 K, with one defect in a small periodic cell. Each migration barrier counts from the lowest state in its own cell, so a boundary that binds the mover can have a higher one than the crystal and still carry more. A migration barrier leaves out the cost of forming the defect. Antisites weren't sought beside a guest, while one of the host's own defects stands for any small group that was found with that atom less or more. Too few measurements could be compared to pass or fail our migration barriers in conducting compounds. The mean error of r²SCAN was 1.56 eV for 3 loosely measured activation energies of guests in films of TiN (205% of their size, with all of ours too high). Such measurements disagree widely, and a film may have open gaps between its grains."}], "members": [{"member": "the Al vacancy", "note": "At the boundary its lowest form is Ru on Al and an empty site of Ru, which in r²SCAN is 0.08 eV under the lowest listed one with no antisite. In the perfect crystal its lowest form is Ru on Al and an empty site of Ru, which in r²SCAN is 0.76 eV under the lowest listed one with no antisite.", "r²SCAN": 1.62, "PBEsol": 1.66, "RPBE": 1.49}, {"member": "Si in place of Ru, with one Ru vacancy", "note": "At the boundary its lowest form is Al on Ru, Si on Al and an empty site of Ru, which in r²SCAN is 1.55 eV under the lowest listed one with no antisite. For Si in place of Ru, with one Ru vacancy, at the boundary: its lowest form has an atom on another element's site, and might come apart. Such forms weren't sought systematically, so other cells may have one that was missed. In r²SCAN, at the relaxations' settings, it lies 0.38 eV under the lowest relaxed form with none, from which its barriers would be that much lower. For Si in place of Ru, with one Ru vacancy, at the boundary: its route along [1-10] passes a form with an atom on another element's site, and such routes weren't sought systematically.", "r²SCAN": 2.23, "PBEsol": 2.3, "RPBE": 2.05}, {"member": "P in place of Ru, with one Ru vacancy", "note": "At the boundary its lowest form is Al on Ru, P on Al and an empty site of Ru, which in r²SCAN is 0.65 eV under the lowest listed one with no antisite. For P in place of Ru, with one Ru vacancy, at the boundary: its lowest form has an atom on another element's site, and might come apart. Such forms weren't sought systematically, so other cells may have one that was missed. In r²SCAN, at the relaxations' settings, it lies 0.29 eV under the lowest relaxed form with none, from which its barriers would be that much lower. For P in place of Ru, with one Ru vacancy, at the boundary: its route along [1-10] passes a form with an atom on another element's site, and such routes weren't sought systematically.", "r²SCAN": 2.17, "PBEsol": 2.27, "RPBE": 1.99}, {"member": "S in place of Ru, with one Ru vacancy", "note": "In the perfect crystal its lowest form is Al on Ru, S on Al and an empty site of Ru, which in r²SCAN is 0.98 eV under the lowest listed one with no antisite. For S in place of Ru, with one Ru vacancy, at the boundary: its route along [1-10] passes a form with an atom on another element's site, and such routes weren't sought systematically.", "r²SCAN": 1.99, "PBEsol": 1.79, "RPBE": 1.87}, {"member": "Cl in place of Ru, with one Ru vacancy", "r²SCAN": 2.75, "PBEsol": 2.87, "RPBE": 2.71}, {"member": "Ti in place of Ru, with one Ru vacancy", "note": "For Ti in place of Ru, with one Ru vacancy, at the boundary: its route along [1-10] passes a form with an atom on another element's site, and such routes weren't sought systematically.", "r²SCAN": 2.1, "PBEsol": 2.29, "RPBE": 2.03}, {"member": "Mn in place of Ru, with one Ru vacancy", "r²SCAN": 1.83, "PBEsol": 2.17, "RPBE": 1.86}, {"member": "Co in place of Ru, with one Ru vacancy", "r²SCAN": 1.76, "PBEsol": 2.13, "RPBE": 1.83}, {"member": "Cu in place of Ru, with one Ru vacancy", "r²SCAN": 1.77, "PBEsol": 1.89, "RPBE": 1.7}, {"member": "the Ru vacancy", "r²SCAN": 1.61, "PBEsol": 1.81, "RPBE": 1.58}], "agreement": {"margin": 0.05, "PBEsol against r²SCAN": {"on_each_member's_sign": {"agree": 10, "disagree": 0}, "on_each_pair's_order": {"agree": 35, "disagree": 3, "too_close_to_tell": 7}, "mean_difference": 0.135, "mean_absolute_difference_as_percent_of_the_mean_size": 8.8, "mean_absolute_difference_in_changes_between_members_as_percent_of_their_mean_size": 46.0}, "RPBE against r²SCAN": {"on_each_member's_sign": {"agree": 10, "disagree": 0}, "on_each_pair's_order": {"agree": 38, "disagree": 0, "too_close_to_tell": 7}, "mean_difference": -0.072, "mean_absolute_difference_as_percent_of_the_mean_size": 4.6, "mean_absolute_difference_in_changes_between_members_as_percent_of_their_mean_size": 25.2}}}, {"quantity": "segregation energy of the lowest state, in eV (negative where it's bound)"}, {"quantity": "migration barrier in the easiest direction less the perfect crystal's, in eV"}, {"quantity": "activation energy of that mover's dilute flux in the easiest direction less the perfect crystal's, in eV (with the segregation energy counted)"}]}